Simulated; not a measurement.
{"formula": "LaY2TaO7", "space_group": "Cmcm", "property": "band gap", "method": {"name": "HSE06, without phonons or spin–orbit coupling, but for the values that name the coupling", "program": "dft"}, "notes": ["The change that spin–orbit coupling makes to the gap is from HSE06 made self-consistent with it.", "Coordinates of k are in the reciprocal axes of the conventional cell."], "values": {"band_gap_eV": 5.31, "gap_type": "indirect", "valence_top_at": "zone-boundary point k = (0, 1, 0)", "conduction_bottom_at": "Γ", "least_direct_gap_eV": 5.56, "least_direct_gap_at": "Γ", "band_gap_with_spin_orbit_eV": 5.23, "least_direct_gap_with_spin_orbit_eV": 5.44}, "structure": {"cell": {"a": 7.535, "b": 10.581, "c": 7.6}, "sites": [["La", "4a", 0, 0, 0], ["Y", "8g", 0.2333, 0.266, 0.25], ["Ta", "4b", 0, 0.5, 0], ["O", "4c", 0, 0.1451, 0.25], ["O", "4c", 0, 0.4384, 0.25], ["O", "4c", 0, 0.8614, 0.25], ["O", "16h", 0.1919, 0.3741, 0.5317]], "relaxed_in": "r²SCAN", "starting_structure": "a guess, made by putting other elements into another crystal's structure, and relaxing or resizing it with learned potentials"}, "ground_state": {"method": "r²SCAN", "program": "dft", "energy_above_hull_meV_per_atom": 0, "band_gap_eV": 4.23, "band_gap_with_spin_orbit_eV": 4.13, "magnetic_order": "none"}, "notes_on_the_results": {"on_the_method": {"known_error": "In our tests on 35 oxides of early transition metals to which it gave over 4 eV, HSE06's gap was always wider than the measured one, mostly an edge of absorption, by 1.0 eV on average."}}, "run_times": {"this_property": ["HSE06 single point with band energies, 2 runs (22 atoms, 3×3×3 k-mesh): 29 s (bands at 7 k-points) and 30 s (bands at 1 k-point) on 16 vCPUs (AMD EPYC).", "HSE06+SOC single point with band energies (22 atoms, 3×3×3 k-mesh, bands at 1 k-point): 2.5 min on 32 vCPUs (AMD EPYC).", "Together these used 95 vCPU-minutes."]}}